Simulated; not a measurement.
{"formula": "Li4FeSbPo2O12", "space_group": "P1", "property": "effective masses", "method": {"name": "r²SCAN without spin–orbit coupling or phonons, as the bare bands' conductivity masses, averaged over each edge's carriers at 300 K", "program": "The DFT code and BoltzTraP2 26.3.1"}, "notes": ["A carrier's mass is the harmonic mean over directions.", "The distance to the next band is the least at one k-point, among the states within 0.1 eV of the edge.", "Spin–orbit coupling on its heavy atoms can change the masses markedly.", "The moments are held in their order, which a real crystal may have lost at 300 K. Another order, even of nearly the same energy, can halve or double a heavy mass.", "Values are capped at 50 mₑ. A heavier mass is only rough, and the interpolation's noise can make it far too light.", "The calculated cell is nearly 4 copies of a smaller one. That folds the bands, so the next band can be the same one, brought from another wavevector.", "The remaining notes are on the crystal's structure and ground state.", "Nearly all the compounds of Po from which the hull is built are copies of like elements' compounds, so a missing competing phase is likelier than usual.", "r²SCAN can choose the wrong magnetic order, or give one to a crystal that really has none."], "caution": "Some of these results are doubtful; see the notes after them.", "values": {"electron_mass_mₑ": 0.76, "electron_masses_by_direction_mₑ": {"at 20° from [01−1]": 0.61, "at 16° from [1−1−1]": 0.85, "at 15° from [111]": 0.9}, "electron_density_of_states_mass_mₑ": 0.72, "effective_density_of_conduction_states_at_300_K_per_cm3": 1.5e+19, "distance_to_the_next_conduction_band_of_its_spin_eV": 0.5, "hole_mass_mₑ": 7.3, "hole_masses_by_direction_mₑ": {"at 9° from [1−10]": 4.2, "at 12° from [110]": 6.1, "at 2° from the normal to the ab plane": "over 50"}, "hole_density_of_states_mass_mₑ": 10, "effective_density_of_valence_states_at_300_K_per_cm3": 8.1e+20, "distance_to_the_next_valence_band_of_its_spin_eV": 0.19}, "structure": {"cell": {"a": 5.18, "b": 5.494, "c": 7.573, "alpha": 94.58, "beta": 89.84, "gamma": 90.09}, "sites": [["Li", "1a", 0, 0, 0], ["Li", "1a", 0.0041, 0.9866, 0.5357], ["Li", "1a", 0.5033, 0.5281, 0.9987], ["Li", "1a", 0.5077, 0.5204, 0.5306], ["Fe", "1a", 0.5027, 0.9451, 0.8012], ["Sb", "1a", 0.0039, 0.4325, 0.3001], ["Po", "1a", 0.0044, 0.4362, 0.8006], ["Po", "1a", 0.5023, 0.9371, 0.3013], ["O", "1a", 0.1492, 0.403, 0.5413], ["O", "1a", 0.1612, 0.103, 0.2372], ["O", "1a", 0.2068, 0.7436, 0.8741], ["O", "1a", 0.3154, 0.2359, 0.8761], ["O", "1a", 0.3279, 0.5944, 0.2367], ["O", "1a", 0.3718, 0.9025, 0.5512], ["O", "1a", 0.6379, 0.9082, 0.0541], ["O", "1a", 0.7004, 0.2487, 0.3917], ["O", "1a", 0.6736, 0.6141, 0.7542], ["O", "1a", 0.8183, 0.7321, 0.3892], ["O", "1a", 0.8261, 0.1003, 0.7535], ["O", "1a", 0.8578, 0.4125, 0.0623]], "relaxed_in": "r²SCAN", "starting_structure": "a guess, made by putting other elements into another crystal's structure, with its cell estimated from like compounds, by learned potentials and a fit to DFT's volumes"}, "ground_state": {"method": "r²SCAN", "program": "dft", "energy_above_hull_meV_per_atom": 97, "magnetic_order": "antiferromagnetic"}, "notes_on_the_results": {"notes": ["Holes: 4.15 mₑ at 9° from [1−10], 6.06 at 12° from [110] and 140 at 2° from the normal to the ab plane, with a harmonic mean of 7.26. Their density-of-states mass, with all bands and valleys, is 10.2 mₑ. At the edge's own wavevector, the next band of its spin lies 0.44 eV lower. Among the states within 0.1 eV of the edge, that vertical distance falls to about 0.19 eV.", "The gap of these bands, 0.62 eV, is well under HSE06's, 1.72, but HSE06 can overstate the gaps of such compounds, so either may be the nearer.", "The remaining notes are on the crystal's structure and ground state.", "The ground state's band edges weren't searched for again with spin–orbit coupling, so its gap with that may be too wide.", "Without a U, the gap in r²SCAN of a compound with moments on an open d shell can be several times too narrow."], "on_the_method": {"known_error": "We have no test on magnets or on bands as narrow as its holes', whose masses depend strongly on the functional, and whose real carriers often hop as small polarons."}}, "run_times": {"this_property": ["r²SCAN single point with band energies, 5 runs (40 atoms, 100 k-points, spin-polarised): from 5.2 min (bands at 76 k-points) to 16 min (bands at 306 k-points) on 16 vCPUs (Intel Xeon), summing to 63 min.", "BoltzTraP2, band interpolation and Boltzmann transport (40 atoms, 8 bands, 608 irreducible k-points): 6 s on 4 vCPUs (Intel Xeon).", "Together these used 17 vCPU-hours."]}}